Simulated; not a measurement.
{"series": "The ideal strength of C11b crystals in tension along [1 1 1]", "what_changes": "the crystal", "about": "These values are gathered from the members' own records, and the series may have further members that aren't given here. A pair of members is compared in the methods that have both. The methods disagree on it if two put it in opposite orders, each by more than any stated margin, and it's otherwise too close to tell if one is within that margin. Signs are counted likewise. A percentage is null where the mean size is within the margin. Agreement between methods doesn't show that they're right.", "quantities": [{"quantity": "the peak stress, in GPa", "methods_and_checks": ["The ideal strength is the first peak of the true stress against the engineering strain, along a path that keeps the cell's periodicity and the symmetry that the load leaves. It is an upper bound for a crystal with no defects, and real ones usually fail far below it. Each functional followed its own path in VASP 6.6.1 (a patched build). On the cases calculated so far, the main method missed its check against published measurements, most of them taken from abstracts or at second hand: the limit in tension should be at least the strength of the best whiskers, nanowires and sheets, and was 2.4 times that at the median of 31 axes. But it was over 10% below in 5, mostly fcc metals along [1 1 0], whose measurements are themselves doubtful. Over all, the order was right in 84% of the pairs whose measurements differ by over 30%."], "members": [{"member": "C11b MoSi2", "note": "In r²SCAN the path becomes unstable at about 12.1% strain and 37.0 GPa, which is 93% of its highest stress, by a soft phonon at q = (0.5, -0.5, 0). Beyond that the crystal would leave this path. It may fail there, or turn into a less symmetric form that carries more, which wasn't followed.", "r2SCAN": 40.0, "PBEsol": 39.3, "RPBE": 35.5}, {"member": "C11b WSi2", "note": "In r²SCAN the path becomes unstable at about 11.4% strain and 37.5 GPa, which is 89% of its highest stress, by a soft phonon at q = (0.5, -0.5, 0). Beyond that the crystal would leave this path. It may fail there, or turn into a less symmetric form that carries more, which wasn't followed.", "r2SCAN": 42.1, "PBEsol": 40.4, "RPBE": 36.9}], "agreement": {"margin": 0.2, "all methods": {"on_each_member's_sign": {"agree": 2, "disagree": 0}, "on_each_pair's_order": {"agree": 1, "disagree": 0}}, "PBEsol against r2SCAN": {"on_each_member's_sign": {"agree": 2, "disagree": 0}, "on_each_pair's_order": {"agree": 1, "disagree": 0}, "mean_difference": -1.2, "mean_absolute_difference_as_percent_of_the_mean_size": 2.9, "mean_absolute_difference_in_changes_between_members_as_percent_of_their_mean_size": 47.6}, "RPBE against r2SCAN": {"on_each_member's_sign": {"agree": 2, "disagree": 0}, "on_each_pair's_order": {"agree": 1, "disagree": 0}, "mean_difference": -4.85, "mean_absolute_difference_as_percent_of_the_mean_size": 11.8, "mean_absolute_difference_in_changes_between_members_as_percent_of_their_mean_size": 33.3}}}, {"quantity": "the strain at the peak, in per cent", "methods_and_checks": ["The ideal strength is the first peak of the true stress against the engineering strain, along a path that keeps the cell's periodicity and the symmetry that the load leaves. It is an upper bound for a crystal with no defects, and real ones usually fail far below it. Each functional followed its own path in VASP 6.6.1 (a patched build). On the cases calculated so far, the main method missed its check against published measurements, most of them taken from abstracts or at second hand: the limit in tension should be at least the strength of the best whiskers, nanowires and sheets, and was 2.4 times that at the median of 31 axes. But it was over 10% below in 5, mostly fcc metals along [1 1 0], whose measurements are themselves doubtful. Over all, the order was right in 84% of the pairs whose measurements differ by over 30%."], "members": [{"member": "C11b MoSi2", "note": "In r²SCAN the path becomes unstable at about 12.1% strain and 37.0 GPa, which is 93% of its highest stress, by a soft phonon at q = (0.5, -0.5, 0). Beyond that the crystal would leave this path. It may fail there, or turn into a less symmetric form that carries more, which wasn't followed.", "r2SCAN": 16.3, "PBEsol": 17.5, "RPBE": 16.8}, {"member": "C11b WSi2", "note": "In r²SCAN the path becomes unstable at about 11.4% strain and 37.5 GPa, which is 89% of its highest stress, by a soft phonon at q = (0.5, -0.5, 0). Beyond that the crystal would leave this path. It may fail there, or turn into a less symmetric form that carries more, which wasn't followed.", "r2SCAN": 17.5, "PBEsol": 17.5, "RPBE": 17.5}], "agreement": {"margin": 2.0, "all methods": {"on_each_member's_sign": {"agree": 2, "disagree": 0}, "on_each_pair's_order": {"agree": 0, "disagree": 0, "too_close_to_tell": 1}}, "PBEsol against r2SCAN": {"on_each_member's_sign": {"agree": 2, "disagree": 0}, "on_each_pair's_order": {"agree": 0, "disagree": 0, "too_close_to_tell": 1}, "mean_difference": 0.6, "mean_absolute_difference_as_percent_of_the_mean_size": 3.6, "mean_absolute_difference_in_changes_between_members_as_percent_of_their_mean_size": null}, "RPBE against r2SCAN": {"on_each_member's_sign": {"agree": 2, "disagree": 0}, "on_each_pair's_order": {"agree": 0, "disagree": 0, "too_close_to_tell": 1}, "mean_difference": 0.25, "mean_absolute_difference_as_percent_of_the_mean_size": 1.5, "mean_absolute_difference_in_changes_between_members_as_percent_of_their_mean_size": null}}}]}